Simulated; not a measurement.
{"material": "Fm-3m GeTe(111) on R-3m GeSb₂Te₄(0001)", "family": "junctions of semiconductors and insulators", "design": {"substrate": "GeSb2Te4", "film": "GeTe Fm-3m", "fit": 1}, "method": "One abrupt interface between two stoichiometric slabs in vacuum, at 0 K, with the film strained to the substrate. Indices are on the axes of each space group's standard setting. Each crystal was relaxed beforehand in r²SCAN+rVV10 in VASP. The learned potential PET-MAD ranked its faces and endings, and with D3 chose the arrangement, and but for magnetic metals and some other magnets set the film's thinning and inner displacements and each slab's far face, which DFT holds as they are. r²SCAN+rVV10 in our DFT code (PAW, 480 eV, dipole correction) relaxed up to 6 Å on each side of the interface, and the same atoms of each slab alone, for up to three pairs of endings. The values are those of the pair with the highest work of separation less the cost of its two cuts, which is the potential's less what the bare slabs gain in DFT. Band edges are those of the unstrained bulk crystals in HSE06, plus any spin–orbit shift, lined up by the atoms' potentials in each slab's middle, and followed to the interface along any field there. The spin–orbit shifts of GeSb₂Te₄ and GeTe are HSE06's own, on that build. They're how far the whole zone's edges move, against the mean potential, when the coupling is turned on.", "check_against_measurements": {"summary": "The valence offsets were compared with published measurements on 103 pairs, whatever face was measured, and the conduction offsets on 40, many of them derived from measured gaps. They were 0.91 and 0.93 eV off (root mean square). Half of the valence offsets were within 0.38 eV, but 19 missed by over 1 eV, and the worst by 3.9 eV. Sorted afterwards, those with a face that is said to be made neutral by a partly filled plane, or with a warning of a field, did no better than predicting no change, and those with a gap of over 6 eV were about 1.2 eV off. The work and the dipole are unchecked. About a fifth of the library was added after this comparison: most of its magnets, ordered alloys and semimetals, every crystal of over 24 atoms, and those with Pr, Nd or a noble gas.", "properties": {"valence offset": {"bar": "missed, with a mean error in a change of 0.92 eV, against a bar of 0.35 and 1.76 for predicting no change", "least_change_taken_as_resolved": "0.95 eV"}, "conduction offset": {"bar": "missed, with a mean error in a change of 0.70 eV, against a bar of 0.35 and 1.42 for predicting no change", "least_change_taken_as_resolved": "0.95 eV"}}}, "known_limit": "Our DFT code often warns that a k-mesh, which is shifted off Γ, lacks the crystal's symmetry. For 107 bulk crystals with that warning, the HSE06 gaps were within 0.1 eV of VASP's. Its effect on the slabs is untested.", "warnings": ["GeSb₂Te₄ is a small ordered cell, which stands for a crystal whose mixed atoms are usually disordered. Its gap and band edges may differ from a random one's by a few tenths of an eV.", "Nothing tests how far the two crystals would react in time, or whether this interface could be grown. Other faces, endings or oxygen contents can give very different values."], "caution": "Some of these results are doubtful; see the notes after them.", "substrate": {"formula": "GeSb2Te4", "space_group": "R-3m", "lattice_lengths_A": [4.26, 4.26, 41.25], "face": "(0001)", "cells_in_the_ending": 1, "outer_planes_before_relaxing": "Te, Sb at 1.7 Å", "on_the_relaxed_bare_face": "each element's outermost atom lies at a depth of 0.0 Å for Te, 1.7 Å for Sb and 5.4 Å for Ge", "hse06_gap_eV": 0.12, "r2scan_rvv10_gap_without_spin_orbit_coupling_eV": 0.31, "spin_orbit_coupling_included": true, "bare_ionisation_energy_eV": 4.61, "bare_electron_affinity_eV": 4.48}, "film": {"formula": "GeTe", "space_group": "Fm-3m", "lattice_lengths_A": [5.945, 5.945, 5.945], "face": "(111)", "cells_in_the_ending": 2, "outer_planes_before_relaxing": "Ge, Te₂ at 1.7 Å", "on_the_relaxed_bare_face": "each element's outermost atom lies at a depth of 0.0 Å for Ge and 1.3 Å for Te", "note": "The lattice lengths are the unstrained crystal's, and the bare levels the strained film's.", "hse06_gap_eV": 0.26, "r2scan_rvv10_gap_without_spin_orbit_coupling_eV": 0.12, "spin_orbit_coupling_included": true, "bare_ionisation_energy_eV": 4.46, "bare_electron_affinity_eV": 4.19}, "fit": "2 cells of GeTe(111) on 2 of GeSb₂Te₄(0001), with [10-1] along [1-210], in 31.4 Å² and 56 atoms; the film is strained by +1.3% and +1.3% in the plane and −1.1% along its normal", "values": {"valence_offset_eV": null, "conduction_offset_eV": null, "work_of_separation_J_per_m2": 0.48, "shortest_distance_across_A": 3.14, "interface_dipole_eV": null, "alignment": null}, "standard_errors": {"valence_offset_eV": null, "conduction_offset_eV": null, "interface_dipole_eV": null}, "definitions": {"valence_offset_eV": "The film's valence edge less the substrate's.", "conduction_offset_eV": "The film's conduction edge less the substrate's.", "work_of_separation_J_per_m2": "The energy to part the interface into two relaxed slabs, with the film still strained.", "shortest_distance_across_A": "The shortest distance between an atom of the substrate and one of the film.", "interface_dipole_eV": "How far joining raises the film's levels against the substrate's, from where a common vacuum level puts them.", "standard_errors": "Rough allowances for tied endings, a field in a slab, charge in r²SCAN's bands or a semimetal's gap on the k-mesh. They aren't statistical, and leave out the method's own error."}, "search": ["the learned potential PET-MAD, with D3's dispersion, relaxed 32 placings, and has a work of separation of 0.49 J/m² for this one", "GeSb₂Te₄ ends, before relaxing and in one cell of its face, in Te, Sb at 1.7 Å", "GeTe(111) is made neutral by a partly filled outer plane, and ends, before relaxing and in 2 cells of its face, in Ge, Te₂ at 1.7 Å"], "other_endings": [], "bonding": "shortest distance across 3.14 Å (Ge–Te, the film's atom first); contacts within 1.17 times their covalent radii and 0.7 Å of both atoms' shortest: none", "structure": {"cell_A": [[4.26, 0.0, 0.0], [0.0, 7.378, 0.0], [0.0, 0.0, 64.0]], "symbols": "Te Sb Te Ge Te Sb Te Te Sb Te Ge Te Sb Te Te Sb Te Ge Te Sb Te Te Sb Te Ge Te Sb Te Ge Te Te Ge Ge Te Te Ge Ge Te Te Ge Ge Te Te Ge Ge Te Te Ge Ge Te Te Ge Ge Te Te Ge", "substrate_atoms": 28, "positions_from_the_learned_potential_A": [[0.0, 2.46, 7.02], [2.14, 1.23, 8.72], [0.0, 0.0, 10.73], [-0.0, 2.46, 12.39], [2.13, 1.23, 14.07], [2.13, 3.69, 16.08], [-0.0, 2.46, 17.78], [2.13, 1.23, 20.74], [0.0, 0.0, 22.44], [0.0, 2.46, 24.45], [2.13, 1.23, 26.14], [2.13, 3.7, 27.79], [4.26, 2.45, 29.84], [2.13, 1.21, 31.52], [2.13, 6.15, 7.02], [0.01, 4.92, 8.72], [2.13, 3.69, 10.73], [2.13, 6.15, 12.39], [4.26, 4.92, 14.07], [4.26, 7.38, 16.08], [2.13, 6.15, 17.78], [4.26, 4.92, 20.74], [2.13, 3.69, 22.44], [2.13, 6.15, 24.45], [4.26, 4.92, 26.14], [4.26, 7.38, 27.81], [2.13, 6.17, 29.74], [4.25, 4.94, 31.49], [2.13, 1.37, 56.98], [0.0, 2.6, 55.62], [2.13, 6.37, 55.6], [4.26, 0.1, 54.08], [2.11, 3.74, 53.54], [2.12, 1.43, 52.0], [4.25, 5.05, 52.08], [2.12, 6.28, 50.34], [4.25, 2.59, 50.34], [4.25, 0.13, 48.64], [2.12, 3.82, 48.64], [4.25, 5.05, 46.94], [2.12, 1.36, 46.94], [2.12, 6.28, 45.24], [4.25, 2.59, 45.24], [2.12, 3.82, 43.55], [4.25, 0.13, 43.55], [4.25, 5.05, 41.85], [2.12, 1.36, 41.85], [4.25, 2.59, 40.15], [2.12, 6.28, 40.15], [2.12, 3.75, 38.52], [4.25, 0.14, 38.45], [2.14, 1.45, 36.94], [4.25, 5.08, 36.42], [4.25, 2.55, 34.94], [2.12, 6.22, 34.91], [2.13, 3.83, 33.55]], "relaxed_positions_A": [[0.0, 2.46, 7.02], [2.14, 1.23, 8.72], [0.0, 0.0, 10.73], [0.0, 2.46, 12.39], [2.13, 1.23, 14.07], [2.13, 3.69, 16.08], [0.0, 2.46, 17.78], [2.13, 1.23, 20.74], [0.0, 0.0, 22.44], [0.0, 2.46, 24.45], [2.13, 1.23, 26.14], [2.13, 3.7, 27.82], [4.26, 2.47, 29.86], [2.13, 1.24, 31.56], [2.13, 6.15, 7.02], [0.01, 4.92, 8.72], [2.13, 3.69, 10.73], [2.13, 6.15, 12.39], [4.26, 4.92, 14.07], [4.26, 7.38, 16.08], [2.13, 6.15, 17.78], [4.26, 4.92, 20.74], [2.13, 3.69, 22.44], [2.13, 6.15, 24.45], [4.26, 4.92, 26.14], [4.26, 7.38, 27.82], [2.13, 6.18, 29.8], [4.26, 4.94, 31.55], [2.13, 1.38, 56.87], [0.0, 2.61, 55.51], [2.13, 6.39, 55.49], [4.26, 0.11, 53.97], [2.11, 3.76, 53.43], [2.13, 1.44, 51.89], [4.26, 5.06, 51.98], [2.12, 6.29, 50.23], [4.25, 2.6, 50.23], [4.25, 0.14, 48.53], [2.12, 3.83, 48.53], [4.25, 5.06, 46.83], [2.12, 1.37, 46.83], [2.12, 6.29, 45.14], [4.25, 2.6, 45.14], [2.12, 3.83, 43.44], [4.25, 0.14, 43.44], [4.25, 5.06, 41.74], [2.12, 1.37, 41.74], [4.25, 2.6, 40.04], [2.12, 6.29, 40.04], [2.12, 3.78, 38.39], [4.26, 0.11, 38.35], [2.12, 1.44, 36.86], [4.25, 5.08, 36.43], [4.26, 2.54, 34.94], [2.13, 6.21, 34.89], [2.12, 3.83, 33.59]], "largest_force_eV_per_A": 0.055}, "notes_on_the_results": {"warnings": ["Spin–orbit coupling may close or invert GeSb₂Te₄'s gap, so its edges may be out by a few tenths of an eV.", "GeTe's bare levels, and so the dipole, are those of its partly filled plane, and may be far from a real surface's. So may the line-up, where the crystals hardly bond.", "Spin–orbit coupling may close or invert GeTe's gap, so its edges may be out by a few tenths of an eV.", "The comparison with measurements had no search of the whole zone, and took every spin–orbit shift from r²SCAN, so it doesn't test how the edges of GeSb₂Te₄ and GeTe are found here."], "why_null": "Values of valence_offset_eV, conduction_offset_eV, interface_dipole_eV and alignment that aren't known to be sound are left out."}, "run_times": ["structure search with the learned potential PET-MAD and D3 (56 atoms): 95 s on 16 vCPUs (AMD EPYC).", "r²SCAN+rVV10 potentials and edges of a bulk crystal in our DFT code, 2 runs (2 to 7 atoms): 3 to 18 s each on 16 vCPUs (AMD EPYC, Intel Xeon).", "HSE06 band edges of a bulk crystal in our DFT code, 2 runs (2 to 7 atoms): 5 to 31 s each on 16 vCPUs (AMD EPYC).", "r²SCAN+rVV10 relaxation of a slab in our DFT code, 3 runs (28 to 56 atoms): 24 to 83 s each on 16 vCPUs (AMD EPYC).", "r²SCAN+rVV10 single point of a slab in our DFT code, 3 runs (28 to 56 atoms): 32 to 129 s each on 16 vCPUs (Intel Xeon).", "HSE06 band edges of GeSb₂Te₄, at listed points and over the zone, in our DFT code (7 atoms): 35 s on 16 vCPUs (Intel Xeon).", "HSE06 band edges of GeSb₂Te₄ over the zone, without and with spin–orbit coupling, each started from r²SCAN, in our DFT code (7 atoms): 131 s on 16 vCPUs (Intel Xeon).", "HSE06 band edges of GeTe, at listed points and over the zone, in our DFT code (2 atoms): 10 s on 16 vCPUs (AMD EPYC).", "HSE06 band edges of GeTe over the zone, without and with spin–orbit coupling, each started from r²SCAN, in our DFT code (2 atoms): 27 s on 16 vCPUs (Intel Xeon)."]}